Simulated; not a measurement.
{"formula": "KFePt3O8", "space_group": "Cm", "property": "orbital make-up of the electronic states", "method": {"name": "r²SCAN, with Löwdin's projections of the states", "program": "our DFT code", "known_error": "In our tests on 61 crystals, our DFT code and VASP agreed within 0.05 eV on a centre and 1 point on a share nine times in ten, but another choice of orbitals often changes a share by 10 to 60% of itself, and typically moves a centre by 0.1 eV, or by 0.3 for an early metal's d and 0.7 for a metal's p."}, "notes": ["Our DFT code projects the states on free atoms' orbitals, made orthogonal by Löwdin's method, and our own script averages over energy, so counts and shares are approximate.", "A shell's centre is the mean energy of the middle 80% of its filled states, over all its element's atoms, and its marks are the means around their 10% and 90% points. Its count includes its share of the bonds, so a formally empty shell has one too.", "What a shell has below the lowest energy that is counted, as in the 2s bands of N, O and F, is left out, so its count can be short.", "Energies are from the valence-band top, and states are counted down to −12 eV, or −17 for K 3p. A shell may have gaps between its marks, so its centre is a mean and needn't be a level. Weight in a distant band can pull a mark far out, and the centre too.", "The shares of the highest filled and the lowest empty state are means over any states that are degenerate with them. Those within 0.3 eV can differ, since a flatter band nearby can outweigh that state.", "The rest of the states lies in shells that aren't named, such as most elements' outer s, or in no orbital, as between the atoms. Most metals' empty p shells aren't projected on, so their neighbours' counts and shares take in part of that weight.", "These states are calculated without spin–orbit coupling, which would split Pt 5d.", "The remaining notes are on the crystal's structure and ground state.", "r²SCAN can choose the wrong magnetic order, or give one to a crystal that really has none."], "caution": "The crystal's structure or ground state is in some doubt; see the notes after the results.", "structure": {"cell": {"a": 13.96, "b": 3.115, "c": 9.652, "beta": 131.58}, "sites": [["K", "2a", 0, 0, 0], ["Fe", "2a", 0.3343, 0, 0.184], ["Pt", "2a", 0.1342, 0, 0.4623], ["Pt", "2a", 0.6581, 0, 0.8142], ["Pt", "2a", 0.8513, 0, 0.5297], ["O", "2a", 0.0402, 0, 0.7406], ["O", "2a", 0.2815, 0, 0.919], ["O", "2a", 0.3498, 0, 0.3992], ["O", "2a", 0.3347, 0, 0.6513], ["O", "2a", 0.6565, 0, 0.3481], ["O", "2a", 0.6092, 0, 0.565], ["O", "2a", 0.7057, 0, 0.0596], ["O", "2a", 0.9475, 0, 0.2572]], "relaxed_in": "r²SCAN", "starting_structure": "a guess, made by putting other elements into another crystal's structure, and relaxing or resizing it with learned potentials"}, "values": {"filled_shells": {"K 3p": {"electrons_per_atom": 6.0, "centre_eV": -13.22, "lower_mark_eV": -13.7, "upper_mark_eV": -13.0}, "Fe 3d": {"electrons_per_atom": 5.7, "centre_eV": -4.33, "lower_mark_eV": -6.5, "upper_mark_eV": -1.1}, "Pt 5d": {"electrons_per_atom": 7.6, "centre_eV": -4.17, "lower_mark_eV": -7.6, "upper_mark_eV": -1.0}, "O 2p": {"electrons_per_atom": 4.9, "centre_eV": -4.26, "lower_mark_eV": -7.5, "upper_mark_eV": -1.1}}, "shares_within_0.3_eV_of_the_valence_band_top_percent": {"O 2p": 56, "Pt 5d": 24, "Fe 3d": 16, "the rest": 4}, "shares_within_0.3_eV_of_the_conduction_band_bottom_percent": {"Fe 3d": 44, "Pt 5d": 28, "O 2p": 21, "the rest": 7}, "shares_of_the_highest_filled_state_percent": {"O 2p": 58, "Fe 3d": 23, "Pt 5d": 15, "the rest": 4}, "shares_of_the_lowest_empty_state_percent": {"Fe 3d": 55, "Pt 5d": 22, "O 2p": 19, "the rest": 5}}, "ground_state": {"method": "r²SCAN", "program": "our DFT code", "energy_above_hull_meV_per_atom": 0, "magnetic_order": "antiferromagnetic"}, "notes_on_the_results": {"notes": ["The highest energy at which K 3p holds most of the states is −12.76 eV, and the next band begins 4.15 eV above that.", "The remaining notes are on the crystal's structure and ground state.", "The crystal's relaxation moved far from the starting structure.", "Without a U, the gap in r²SCAN of a compound with moments on an open d shell can be several times too narrow."]}, "run_times": {"this_property": ["Our DFT code, r²SCAN single point with density of states (26 atoms, 80 k-points, 640-point k-mesh for the density of states, spin-polarised): 7.0 min on 16 vCPUs (Intel Xeon)."]}}